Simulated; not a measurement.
{"property": "cleavage with guests", "host": "Co", "host_structure": "hcp", "plane": "(0 0 0 1)", "guest": "Ti on Co sites", "coverage": "4.78 per nm², which is 1 in 4 of the plane's own cells", "series": ["The cleavage of hcp Co on (0 0 0 1), with guests on Co sites, 1 in 4 cells", "The cleavage of hcp Co on (0 0 0 1), with Ti on Co sites"], "definition": "The guests lie in an ordered sheet at the cut. The work of separation is the energy to part the crystal at a cut, per unit area, and so is the sum of the two new faces' energies. The rigid one moves the two sides apart with no atom relaxed, and the traction is its slope with the opening. The relaxed work's change for each guest is the guest's energy on the new face less that in the crystal, which is the segregation energy in Rice and Wang's theory of embrittlement. A negative one weakens the crystal. The number of guests is fixed, as in a fast fracture, and every cell is neutral. The relaxed work takes them from their lowest form in the crystal to their lowest on a face, and the rigid one parts the crystal as it has relaxed around them. The rigid values are those of one cut. The cut one layer further along, or one that leaves the guests on the other half, can be weaker. Other defects of the same atoms in the crystal, such as an interstitial guest beside a vacancy, weren't searched, and may be lower. The z axis is the plane's normal, so a slab's upper face is (0 0 0 1).", "method": "PBEsol in VASP 6.6.1 (a patched build), on 32 sites that are 15.9 Å thick, in a cell of 4.91 × 4.91 Å at 60°, with about 12.5 Å of vacuum once they're apart. The learned potential PET-OMat ranked the plane's cuts, of which PBEsol's lowest was taken, and searched the clean faces for a reconstruction in this cell. It then relaxed the guest from the faces' outermost Co sites, and from each sort of Co site in the crystal, in 22 relaxations. PBEsol relaxed the lowest forms, and every value and structure here is DFT's. In the crystal the plane's lattice and the cell's lean were held, and its height relaxed on the coarser mesh, so the traction at no opening isn't quite zero. The guest was given no moment of its own in its relaxations. Proposed forms in which a layer peels off, or a whole dense plane of a clean face slides onto other sites, were left out, since in a metastable crystal they begin another phase. The slab's middle, with 8 of its atoms, was held as in the crystal. The rest was relaxed on 36 k-points, and the energy is on 81 k-points, with Methfessel–Paxton smearing of 0.16 eV and, where its faces differ, a dipole correction. A relaxation had that only if the slab has a gap and its two vacuum levels differ by over 1 eV. The closed cell has the same points in the plane, and its cut was opened by lengthening its third vector, with fewer points along that as it opens, which can move the curve's tail by up to 3% of the work. All values are from plane waves to 600 eV and the PAW datasets Co_sv_GW and Ti_sv_GW. Stresses were corrected for the basis's Pulay stress. The runs had collinear spin, from a ferromagnetic start. r²SCAN, RPBE and r²SCAN+rVV10 repeated the key energies, and the traction at PBEsol's peak, as single points on its structures, strained to their own lattices, but for r²SCAN+rVV10, which is on r²SCAN's. The other functionals had the starting moments of PBEsol's magnetic states, and tried no others. Bader's charges are from critic2. Neighbours are listed out to 2.98 Å, or to 1.22 times the nearest one's distance if that is more, and gaps are those on the k-mesh. There is no spin–orbit coupling, zero-point motion or temperature.", "known_errors": "On the cases calculated so far, the main method missed its check against published measurements, most of them taken from abstracts or at second hand: against solutes' measured enthalpies of segregation to elements' surfaces, the sign was right in 63 of 69. The size was off by 85% (0.33 eV) at the median of 30, and typically 1.7 times the measured one, and the order was right in 87% of the pairs whose measurements differ by over 30%. In a few tests, a finer k-mesh, a thicker slab or single points in a second code, our DFT code, moved a guest's change in the relaxed work by about 0.01 eV, or under 1% of its cell's work. A harder search of 9 random cases moved none by over 0.01 eV. Those forms are included, but a face, or a guest on a site, may have a lower one too. The changes in the rigid work and the traction depend far more on the guest's form, and on how it lies to the cut: with N in AlN, two equally low forms give the first as 0.0 and −1.0 eV. r²SCAN overstates ferromagnetic metals' moments, so PBEsol is the main method here.", "change_in_the_relaxed_work_eV_per_guest": {"PBEsol": -0.14, "r2SCAN": -0.12, "RPBE": -0.06, "r2SCAN+rVV10": -0.15}, "agreement_on_that_change": "The methods agree on the sign. They span 0.09 eV, or 77% of their mean size.", "change_in_the_relaxed_work_percent": {"PBEsol": -2.2, "r2SCAN": -2.0, "RPBE": -1.2, "r2SCAN+rVV10": -2.2}, "change_in_the_rigid_work_eV_per_guest": {"PBEsol": -0.02, "r2SCAN": -0.02, "RPBE": 0.02, "r2SCAN+rVV10": -0.04}, "change_in_the_peak_traction_percent": {"PBEsol": -3.6, "r2SCAN": -3.8, "RPBE": -3.1, "r2SCAN+rVV10": -3.8}, "agreement_on_the_traction's_change": "The methods agree on the sign. They span 0.7 percentage points, or 20% of their mean size.", "relaxed_work_of_separation_J_per_m2": {"with_guests": {"PBEsol": 4.96, "r2SCAN": 4.29, "RPBE": 3.75, "r2SCAN+rVV10": 4.96}, "clean": {"PBEsol": 5.07, "r2SCAN": 4.38, "RPBE": 3.8, "r2SCAN+rVV10": 5.07}}, "peak_traction_GPa": {"with_guests": {"PBEsol": 35.0, "r2SCAN": 33.4, "RPBE": 28.0, "r2SCAN+rVV10": 35.4}, "clean": {"PBEsol": 36.3, "r2SCAN": 34.7, "RPBE": 28.9, "r2SCAN+rVV10": 36.9}}, "cut": {"bonds_broken_in_the_cell": "12 Co–Co of 2.44 Å", "outermost_atoms": "4 Co on both faces", "gap_between_its_atomic_planes_ang": 1.98}, "perfect_crystal_PBEsol": {"space_group": "P6_3/mmc (194)", "conventional_cell_to_which_the_indices_refer": {"a_ang": 2.457, "c_ang": 3.969, "gamma": 120.0}, "atoms": [{"element": "Co", "neighbours_ang": "6 Co at 2.439, 6 Co at 2.457", "bader_charge_e": 0.0, "moment_muB": 1.64}]}, "guest_in_the_crystal_PBEsol": {"distance_from_the_cut's_middle_ang": 1.03, "neighbours_ang": "6 Co at 2.457, 6 Co at 2.510", "bader_charge_e": 1.22, "moment_muB": -0.48, "expansion_along_the_normal_ang": 0.1, "starts_on_the_coarser_mesh": [{"start": "one of the search's", "ended": "as the one given"}], "structure": {"cell_ang": [[4.915, 0.0, 0.0], [2.457, 4.256, 0.0], [0.0, 0.0, 15.973]], "atoms_ang": ["Co -1.229 -0.728 1.059", "Co -1.229 0.709 3.005", "Co -1.229 -0.710 5.004", "Co -1.229 0.709 6.988", "Co -1.229 -0.710 8.973", "Co -1.229 0.709 10.972", "Co -1.229 -0.728 12.918", "Co 0.016 1.428 1.059", "Co -0.005 2.840 3.024", "Co 0.001 1.419 5.004", "Co 0.002 2.836 6.988", "Co 0.001 1.419 8.973", "Co -0.005 2.840 10.953", "Co 0.016 1.428 12.918", "Co 0.003 2.835 14.975", "Co 1.229 -0.709 0.967", "Co 1.229 0.704 3.024", "Co 1.229 -0.709 5.005", "Co 1.229 0.712 6.988", "Co 1.229 -0.709 8.971", "Co 1.229 0.704 10.953", "Co 1.229 -0.709 13.010", "Co 1.229 0.713 14.975", "Co 2.441 1.428 1.059", "Co 2.462 2.840 3.024", "Co 2.456 1.419 5.004", "Co 2.455 2.836 6.988", "Co 2.456 1.419 8.973", "Co 2.462 2.840 10.953", "Co 2.441 1.428 12.918", "Co 2.454 2.835 14.975", "Ti -1.229 0.709 14.975"]}}, "guest_on_a_face_PBEsol": {"face": "upper", "height_over_the_host's_outermost_atom_ang": 0.29, "neighbours_ang": "6 Co at 2.474, 3 Co at 2.634", "bader_charge_e": 1.14, "moment_muB": -0.63, "work_function_eV": {"upper_face": 4.7, "lower_face": 5.13}, "moment_muB_per_cell": 46.79, "starts_on_the_coarser_mesh": [{"start": "one of the search's", "ended": "as the one given"}], "structure": {"cell_ang": [[4.915, 0.0, 0.0], [2.457, 4.256, 0.0], [0.0, 0.0, 26.4]], "atoms_ang": ["Co -1.229 -0.709 6.298", "Co -1.229 0.709 8.225", "Co -1.229 -0.708 10.239", "Co -1.229 0.709 12.203", "Co -1.229 -0.709 14.188", "Co -1.229 0.709 16.158", "Co -1.229 -0.707 18.147", "Co 0.000 1.419 6.298", "Co -0.001 2.838 8.225", "Co -0.001 1.418 10.239", "Co 0.000 2.837 12.203", "Co 0.000 1.419 14.188", "Co 0.001 2.836 16.160", "Co -0.003 1.417 18.147", "Co -0.003 2.839 20.078", "Co 1.228 -0.709 6.298", "Co 1.228 0.709 8.225", "Co 1.228 -0.709 10.237", "Co 1.228 0.709 12.203", "Co 1.228 -0.709 14.188", "Co 1.228 0.711 16.160", "Co 1.228 -0.709 18.160", "Co 1.228 0.707 20.078", "Co 2.457 1.419 6.298", "Co 2.457 2.838 8.225", "Co 2.458 1.418 10.239", "Co 2.457 2.837 12.203", "Co 2.457 1.419 14.188", "Co 2.455 2.836 16.160", "Co 2.459 1.417 18.147", "Co 2.459 2.839 20.078", "Ti -1.229 0.709 20.368"]}}, "clean_slab_PBEsol": {"work_function_eV": 5.13, "moment_muB_per_cell": 51.3, "largest_move_from_the_crystal's_sites_ang": 0.04}, "rigid_opening_with_guests_PBEsol": {"columns": ["opening_ang", "energy_J_per_m2", "traction_GPa", "largest_moment_muB"], "rows": ["0 | 0.0 | 0.31 | 1.65", "0.25 | 0.395 | 27.0 | 1.66", "0.45 | 1.024 | 34.1 | 1.72", "0.56 | 1.406 | 35.0 | 1.74", "0.65 | 1.721 | 34.6 | 1.75", "0.9 | 2.543 | 30.4 | 1.78", "1.4 | 3.774 | 18.9 | 1.79", "2.2 | 4.731 | 6.79 | 1.79", "apart | 5.134 | – | 1.78"]}, "rigid_opening_clean_PBEsol": {"columns": ["opening_ang", "energy_J_per_m2", "traction_GPa", "largest_moment_muB"], "rows": ["0 | 0.0 | -0.28 | 1.64", "0.25 | 0.416 | 28.7 | 1.7", "0.45 | 1.076 | 35.7 | 1.74", "0.54 | 1.403 | 36.3 | 1.75", "0.65 | 1.801 | 35.6 | 1.76", "0.9 | 2.638 | 30.7 | 1.77", "1.4 | 3.866 | 18.5 | 1.77", "2.2 | 4.782 | 6.15 | 1.76", "apart | 5.146 | – | 1.75"]}, "run_times": ["PBEsol relaxation of the crystal, in VASP (2 atoms): 621 s on 16 vCPUs (AMD EPYC).", "a search of cuts and their faces on the learned potential PET-OMat (8 atoms): 59 s on 16 vCPUs (Intel Xeon).", "PBEsol relaxation of a slab, in VASP (8 atoms): 302 s on 16 vCPUs (AMD EPYC).", "PBEsol relaxation of a slab, from a shake, in VASP (8 atoms): 1,439 s on 16 vCPUs (AMD EPYC).", "a search of faces in a wider cell on the learned potential PET-OMat (32 atoms): 174 s on 16 vCPUs (AMD EPYC).", "PBEsol relaxation of a slab, in VASP, 2 runs (32 atoms): 1,550 to 3,958 s each on 32 vCPUs (AMD EPYC).", "PBEsol relaxation of a slab, from a shake, in VASP (32 atoms): 11,668 s on 32 vCPUs (AMD EPYC).", "a search of a guest's sites on the learned potential PET-OMat (32 atoms): 54 s on 16 vCPUs (AMD EPYC).", "PBEsol single point of the closed cell, in VASP, 3 runs (32 atoms): 987 to 2,163 s each on 32 vCPUs (AMD EPYC, Intel Xeon).", "PBEsol single point of a slab, in VASP, 4 runs (32 atoms): 1,635 to 3,405 s each on 32 vCPUs (AMD EPYC).", "PBEsol single point of a partly opened cut, in VASP, 14 runs (32 atoms): 1,065 to 2,712 s each on 32 vCPUs (AMD EPYC, Intel Xeon).", "r²SCAN relaxation of the crystal, in VASP (2 atoms): 538 s on 16 vCPUs (AMD EPYC).", "r²SCAN single point of the closed cell, in VASP, 2 runs (32 atoms): 1,432 to 2,031 s each on 32 vCPUs (AMD EPYC).", "r²SCAN single point of a slab, in VASP, 4 runs (32 atoms): 1,884 to 3,574 s each on 32 vCPUs (AMD EPYC, Intel Xeon).", "r²SCAN single point of a partly opened cut, in VASP, 2 runs (32 atoms): 2,935 to 3,444 s each on 32 vCPUs (AMD EPYC).", "RPBE relaxation of the crystal, in VASP (2 atoms): 219 s on 16 vCPUs (AMD EPYC).", "RPBE single point of the closed cell, in VASP, 2 runs (32 atoms): 1,320 to 1,508 s each on 32 vCPUs (AMD EPYC).", "RPBE single point of a slab, in VASP, 4 runs (32 atoms): 1,266 to 3,134 s each on 32 vCPUs (AMD EPYC, Intel Xeon).", "RPBE single point of a partly opened cut, in VASP, 2 runs (32 atoms): 1,286 to 1,412 s each on 32 vCPUs (Intel Xeon).", "r²SCAN+rVV10 single point of the closed cell, in VASP, 2 runs (32 atoms): 2,152 to 3,031 s each on 32 vCPUs (AMD EPYC, Intel Xeon).", "r²SCAN+rVV10 single point of a slab, in VASP, 4 runs (32 atoms): 2,270 to 4,235 s each on 32 vCPUs (AMD EPYC, Intel Xeon).", "r²SCAN+rVV10 single point of a partly opened cut, in VASP, 2 runs (32 atoms): 2,944 to 3,358 s each on 32 vCPUs (AMD EPYC).", "PBEsol relaxation of the crystal with its guest, in VASP (32 atoms): 2,513 s on 32 vCPUs (AMD EPYC)."]}